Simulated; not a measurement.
{"series": "Wet etching by OH⁻, with no further water molecules: M(OH)₃–OM(OH)₃", "what_changes": "the element M", "about": "These values are gathered from the members' own records, and the series may have further members that aren't given here. A pair of members is compared in the methods that have both. The methods disagree on it if two put it in opposite orders, each by more than any stated margin, and it's otherwise too close to tell if one is within that margin. Signs are counted likewise. A percentage is null where the mean size is within the margin. Agreement between methods doesn't show that they're right.", "quantities": [{"quantity": "the free-energy barrier at 25 °C, in kJ/mol, as the largest rise from the separate reactants, their complex or an intermediate", "methods_and_checks": ["Each cluster is a free molecule, whose name gives the bond that breaks after a dash, or as atoms 1 and 2 of its SMILES, and one step's rate isn't a film's etch rate. The functionals' values are def2-TZVPD single points by PySCF 2.15.1, in SMD water unless another continuum is named, on B3LYP-D4's structures, which a learned potential proposed, and with B3LYP-D4's vibrations. Any CCSD(T) is Psi4 1.11's DLPNO, with MP2's correction to the basis limit and ωB97M-V's solvation. The separate reactants are the cluster alone, and the etchant with its waters, each at 1 mol/L but for water, which is pure. Every method's barrier is along the path whose top is the lowest found by ωB97M-V, though it may start from a minimum beside that path, and every method's highest free energy is on that same path, which needn't be the lowest by the other methods. These calculations missed their check against measurements. ωB97M-V's barriers are 13 kJ/mol (17%) off on average for molecules in water, and order 49 of 53 clearly different pairs rightly, but its differences are about as far off as the measured ones are large. Against films' etch rates it's 27 kJ/mol (30%) off for Si, Ge and their compounds, and 44 (54%) too low for metals' oxides. It orders only 24 of 35 clear pairs of films rightly, and wrongly makes nitride faster than silica in dilute HF, and Ge slower than Si in H₂O₂.", "The continuum alone hydrates a small ion too weakly, so with few waters the separate reactants lie too high, by tens of kJ/mol where there are none, and the levels above them are too low. The barrier can still be much higher, with so little water to carry a proton or hydrate the group that leaves.", "Water's own path also runs in such a bath, so a barrier above water's doesn't mean that this etchant slows the step.", {"for": ["Sn(OH)₃–OSn(OH)₃", "Ti(OH)₃–OTi(OH)₃", "Zr(OH)₃–OZr(OH)₃", "Hf(OH)₃–OHf(OH)₃"], "about": "A metal starts with at most four neighbours here, fewer than it has in many solids, and so may react far more easily than its film. Its levels include its uptake of water, which is taken to be fast, so they aren't like for like with a nonmetal's. It can take up only the case's own few waters, which it shares with any second metal, so it may still have too few."}], "members": [{"member": "Si(OH)₃–OSi(OH)₃", "note": "Associative.", "ωB97M-V": 38.5, "PBE0-D3(BJ)": 41.9, "r²SCAN-D4": 40.4, "LC-ωPBE-D3(BJ)": 37.1, "CCSD(T)": 41.3, "ωB97M-V in C-PCM": 40.7}, {"member": "Ge(OH)₃–OGe(OH)₃", "note": "Associative.", "ωB97M-V": 33.5, "PBE0-D3(BJ)": 29.7, "r²SCAN-D4": 32.6, "LC-ωPBE-D3(BJ)": 33.5, "ωB97M-V in C-PCM": 31.9}, {"member": "Sn(OH)₃–OSn(OH)₃", "note": "Hydrolysis.", "ωB97M-V": 98.9, "PBE0-D3(BJ)": 91.2, "r²SCAN-D4": 96.1, "LC-ωPBE-D3(BJ)": 101.1, "ωB97M-V in C-PCM": 112.0}, {"member": "Ti(OH)₃–OTi(OH)₃", "note": "Hydrolysis.", "ωB97M-V": 31.2, "PBE0-D3(BJ)": 38.3, "r²SCAN-D4": 35.5, "LC-ωPBE-D3(BJ)": 33.1, "ωB97M-V in C-PCM": 30.8}, {"member": "Zr(OH)₃–OZr(OH)₃", "note": "Hydrolysis.", "ωB97M-V": 82.6, "PBE0-D3(BJ)": 72.7, "r²SCAN-D4": 74.7, "LC-ωPBE-D3(BJ)": 82.3, "ωB97M-V in C-PCM": 107.3}, {"member": "Hf(OH)₃–OHf(OH)₃", "note": "Hydrolysis.", "ωB97M-V": 99.7, "PBE0-D3(BJ)": 88.5, "r²SCAN-D4": 89.5, "LC-ωPBE-D3(BJ)": 100.2, "ωB97M-V in C-PCM": 121.7}], "agreement": {"margin": 4.0, "all methods": {"on_each_member's_sign": {"agree": 6, "disagree": 0}, "on_each_pair's_order": {"agree": 11, "disagree": 1, "too_close_to_tell": 3}}, "PBE0-D3(BJ) against ωB97M-V": {"on_each_member's_sign": {"agree": 6, "disagree": 0}, "on_each_pair's_order": {"agree": 12, "disagree": 0, "too_close_to_tell": 3}, "mean_difference": -3.68, "mean_absolute_difference_as_percent_of_the_mean_size": 11.2, "mean_absolute_difference_in_changes_between_members_as_percent_of_their_mean_size": 23.2}, "r²SCAN-D4 against ωB97M-V": {"on_each_member's_sign": {"agree": 6, "disagree": 0}, "on_each_pair's_order": {"agree": 13, "disagree": 0, "too_close_to_tell": 2}, "mean_difference": -2.6, "mean_absolute_difference_as_percent_of_the_mean_size": 7.3, "mean_absolute_difference_in_changes_between_members_as_percent_of_their_mean_size": 17.8}, "LC-ωPBE-D3(BJ) against ωB97M-V": {"on_each_member's_sign": {"agree": 6, "disagree": 0}, "on_each_pair's_order": {"agree": 11, "disagree": 0, "too_close_to_tell": 4}, "mean_difference": 0.483, "mean_absolute_difference_as_percent_of_the_mean_size": 1.6, "mean_absolute_difference_in_changes_between_members_as_percent_of_their_mean_size": 4.3}, "ωB97M-V in C-PCM against ωB97M-V": {"on_each_member's_sign": {"agree": 6, "disagree": 0}, "on_each_pair's_order": {"agree": 13, "disagree": 0, "too_close_to_tell": 2}, "mean_difference": 10.0, "mean_absolute_difference_as_percent_of_the_mean_size": 16.6, "mean_absolute_difference_in_changes_between_members_as_percent_of_their_mean_size": 36.0}}}, {"quantity": "the path's highest free energy above the separate reactants at 25 °C, in kJ/mol", "methods_and_checks": ["Each cluster is a free molecule, whose name gives the bond that breaks after a dash, or as atoms 1 and 2 of its SMILES, and one step's rate isn't a film's etch rate. The functionals' values are def2-TZVPD single points by PySCF 2.15.1, in SMD water unless another continuum is named, on B3LYP-D4's structures, which a learned potential proposed, and with B3LYP-D4's vibrations. Any CCSD(T) is Psi4 1.11's DLPNO, with MP2's correction to the basis limit and ωB97M-V's solvation. The separate reactants are the cluster alone, and the etchant with its waters, each at 1 mol/L but for water, which is pure. Every method's barrier is along the path whose top is the lowest found by ωB97M-V, though it may start from a minimum beside that path, and every method's highest free energy is on that same path, which needn't be the lowest by the other methods. These calculations missed their check against measurements. ωB97M-V's barriers are 13 kJ/mol (17%) off on average for molecules in water, and order 49 of 53 clearly different pairs rightly, but its differences are about as far off as the measured ones are large. Against films' etch rates it's 27 kJ/mol (30%) off for Si, Ge and their compounds, and 44 (54%) too low for metals' oxides. It orders only 24 of 35 clear pairs of films rightly, and wrongly makes nitride faster than silica in dilute HF, and Ge slower than Si in H₂O₂.", "The continuum alone hydrates a small ion too weakly, so with few waters the separate reactants lie too high, by tens of kJ/mol where there are none, and the levels above them are too low. The barrier can still be much higher, with so little water to carry a proton or hydrate the group that leaves.", "Water's own path also runs in such a bath, so a barrier above water's doesn't mean that this etchant slows the step.", {"for": ["Sn(OH)₃–OSn(OH)₃", "Ti(OH)₃–OTi(OH)₃", "Zr(OH)₃–OZr(OH)₃", "Hf(OH)₃–OHf(OH)₃"], "about": "A metal starts with at most four neighbours here, fewer than it has in many solids, and so may react far more easily than its film. Its levels include its uptake of water, which is taken to be fast, so they aren't like for like with a nonmetal's. It can take up only the case's own few waters, which it shares with any second metal, so it may still have too few."}], "members": [{"member": "Si(OH)₃–OSi(OH)₃", "ωB97M-V": -27.2, "PBE0-D3(BJ)": -30.0, "r²SCAN-D4": -35.5, "LC-ωPBE-D3(BJ)": -25.7, "CCSD(T)": -23.5, "ωB97M-V in C-PCM": -50.6}, {"member": "Ge(OH)₃–OGe(OH)₃", "ωB97M-V": -45.8, "PBE0-D3(BJ)": -48.2, "r²SCAN-D4": -59.4, "LC-ωPBE-D3(BJ)": -42.3, "ωB97M-V in C-PCM": -74.0}, {"member": "Sn(OH)₃–OSn(OH)₃", "ωB97M-V": -23.8, "PBE0-D3(BJ)": -27.7, "r²SCAN-D4": -36.5, "LC-ωPBE-D3(BJ)": -17.5, "ωB97M-V in C-PCM": -52.6}, {"member": "Ti(OH)₃–OTi(OH)₃", "ωB97M-V": -58.6, "PBE0-D3(BJ)": -55.9, "r²SCAN-D4": -62.4, "LC-ωPBE-D3(BJ)": -56.6, "ωB97M-V in C-PCM": -93.3}, {"member": "Zr(OH)₃–OZr(OH)₃", "ωB97M-V": -8.2, "PBE0-D3(BJ)": -13.1, "r²SCAN-D4": -21.3, "LC-ωPBE-D3(BJ)": -3.8, "ωB97M-V in C-PCM": -35.3}, {"member": "Hf(OH)₃–OHf(OH)₃", "ωB97M-V": 2.7, "PBE0-D3(BJ)": -2.5, "r²SCAN-D4": -11.3, "LC-ωPBE-D3(BJ)": 7.7, "ωB97M-V in C-PCM": -30.2}], "agreement": {"margin": 4.0, "all methods": {"on_each_member's_sign": {"agree": 4, "disagree": 1, "too_close_to_tell": 1}, "on_each_pair's_order": {"agree": 13, "disagree": 0, "too_close_to_tell": 2}}, "PBE0-D3(BJ) against ωB97M-V": {"on_each_member's_sign": {"agree": 5, "disagree": 0, "too_close_to_tell": 1}, "on_each_pair's_order": {"agree": 14, "disagree": 0, "too_close_to_tell": 1}, "mean_difference": -2.75, "mean_absolute_difference_as_percent_of_the_mean_size": 13.2, "mean_absolute_difference_in_changes_between_members_as_percent_of_their_mean_size": 11.4}, "r²SCAN-D4 against ωB97M-V": {"on_each_member's_sign": {"agree": 5, "disagree": 0, "too_close_to_tell": 1}, "on_each_pair's_order": {"agree": 13, "disagree": 0, "too_close_to_tell": 2}, "mean_difference": -10.9, "mean_absolute_difference_as_percent_of_the_mean_size": 39.4, "mean_absolute_difference_in_changes_between_members_as_percent_of_their_mean_size": 15.9}, "LC-ωPBE-D3(BJ) against ωB97M-V": {"on_each_member's_sign": {"agree": 4, "disagree": 0, "too_close_to_tell": 2}, "on_each_pair's_order": {"agree": 14, "disagree": 0, "too_close_to_tell": 1}, "mean_difference": 3.78, "mean_absolute_difference_as_percent_of_the_mean_size": 13.7, "mean_absolute_difference_in_changes_between_members_as_percent_of_their_mean_size": 8.0}, "ωB97M-V in C-PCM against ωB97M-V": {"on_each_member's_sign": {"agree": 5, "disagree": 0, "too_close_to_tell": 1}, "on_each_pair's_order": {"agree": 14, "disagree": 0, "too_close_to_tell": 1}, "mean_difference": -29.2, "mean_absolute_difference_as_percent_of_the_mean_size": 105.3, "mean_absolute_difference_in_changes_between_members_as_percent_of_their_mean_size": 17.6}}}]}